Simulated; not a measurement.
{"material": "Pm-3m RbAu(100) on Fm-3m NiO(100)", "family": "junctions of semiconductors and insulators", "design": {"substrate": "NiO", "film": "RbAu", "fit": 1}, "method": "One abrupt interface between two stoichiometric slabs in vacuum, at 0 K, with the film strained to the substrate. Indices are on the axes of each space group's standard setting. Each crystal was relaxed beforehand in r²SCAN+rVV10 in VASP. The learned potential PET-MAD ranked its faces and endings, and with D3 chose the arrangement, and but for magnetic metals and some other magnets set the film's thinning and inner displacements and each slab's far face, which DFT holds as they are. r²SCAN+rVV10 in our DFT code (PAW, 480 eV, dipole correction) relaxed up to 6 Å on each side of the interface, and the same atoms of each slab alone, for up to three pairs of endings. The values are those of the pair with the highest work of separation less the cost of its two cuts, which is the potential's less what the bare slabs gain in DFT. Band edges are those of the unstrained bulk crystals in HSE06, plus any spin–orbit shift from r²SCAN in VASP, lined up by the atoms' potentials in each slab's middle, and followed to the interface along any field there.", "check_against_measurements": {"summary": "The valence offsets were compared with published measurements on 103 pairs, whatever face was measured, and the conduction offsets on 40, many of them derived from measured gaps. They were 0.91 and 0.93 eV off (root mean square). Half of the valence offsets were within 0.38 eV, but 19 missed by over 1 eV, and the worst by 3.9 eV. Sorted afterwards, those with a face that is said to be made neutral by a partly filled plane, or with a warning of a field, did no better than predicting no change, and those with a gap of over 6 eV were about 1.2 eV off. The work and the dipole are unchecked. About a fifth of the library was added after this comparison: most of its magnets, ordered alloys and semimetals, every crystal of over 24 atoms, and those with Pr, Nd or a noble gas.", "properties": {"valence offset": {"bar": "missed, with a mean error in a change of 0.92 eV, against a bar of 0.35 and 1.76 for predicting no change", "least_change_taken_as_resolved": "0.95 eV"}, "conduction offset": {"bar": "missed, with a mean error in a change of 0.70 eV, against a bar of 0.35 and 1.42 for predicting no change", "least_change_taken_as_resolved": "0.95 eV"}}}, "known_limit": "Our DFT code often warns that a k-mesh, which is shifted off Γ, lacks the crystal's symmetry. For 107 bulk crystals with that warning, the HSE06 gaps were within 0.1 eV of VASP's. Its effect on the slabs is untested.", "warnings": ["HSE06 can miss a magnet's gap by over 1 eV. It makes those of iron(III)'s and chromium(III)'s oxides too wide, and those of manganese(II)'s compounds too narrow.", "Nothing tests how far the two crystals would react in time, or whether this interface could be grown. Other faces, endings or oxygen contents can give very different values."], "caution": "Some of these results are doubtful; see the notes after them.", "substrate": {"formula": "NiO", "space_group": "Fm-3m", "lattice_lengths_A": [4.149, 4.149, 4.149], "face": "(100)", "cells_in_the_ending": 1, "outer_planes_before_relaxing": "Ni₂O₂, Ni₂O₂ at 2.1 Å", "on_the_relaxed_bare_face": "each element's outermost atom lies at a depth of 0.0 Å for O and 0.0 Å for Ni", "space_group_note": "The group is that without the spins. The cell was relaxed in a magnetic order of lower symmetry.", "hse06_gap_eV": 4.63, "r2scan_rvv10_gap_without_spin_orbit_coupling_eV": 2.4, "spin_orbit_coupling_included": false, "bare_ionisation_energy_eV": 6.06, "bare_electron_affinity_eV": 1.43}, "film": {"formula": "RbAu", "space_group": "Pm-3m", "lattice_lengths_A": [4.047, 4.047, 4.047], "face": "(100)", "cells_in_the_ending": 2, "outer_planes_before_relaxing": "Au, Rb₂ at 2.0 Å", "on_the_relaxed_bare_face": "each element's outermost atom lies at a depth of 0.0 Å for Au and 1.5 Å for Rb", "note": "The lattice lengths are the unstrained crystal's, and the bare levels the strained film's.", "hse06_gap_eV": 0.18, "r2scan_rvv10_gap_without_spin_orbit_coupling_eV": 0.38, "spin_orbit_coupling_included": true, "bare_ionisation_energy_eV": 4.37, "bare_electron_affinity_eV": 4.19}, "fit": "2 cells of RbAu(100) on 2 of NiO(100), with [01-1] along [01-1], in 34.4 Å² and 96 atoms; the film is strained by +2.6% and +2.4% in the plane and −2.5% along its normal", "values": {"valence_offset_eV": 1.71, "conduction_offset_eV": -2.74, "work_of_separation_J_per_m2": 0.56, "shortest_distance_across_A": 2.77, "interface_dipole_eV": 0.02, "alignment": "straddling (type I), with the lower conduction edge in RbAu and the higher valence edge in RbAu"}, "standard_errors": {}, "definitions": {"valence_offset_eV": "The film's valence edge less the substrate's.", "conduction_offset_eV": "The film's conduction edge less the substrate's.", "work_of_separation_J_per_m2": "The energy to part the interface into two relaxed slabs, with the film still strained.", "shortest_distance_across_A": "The shortest distance between an atom of the substrate and one of the film.", "interface_dipole_eV": "How far joining raises the film's levels against the substrate's, from where a common vacuum level puts them."}, "search": ["the learned potential PET-MAD, with D3's dispersion, relaxed 32 placings of 2 pairs of endings, and has a work of separation of 0.43 J/m² for this one", "NiO ends, before relaxing and in one cell of its face, in Ni₂O₂, Ni₂O₂ at 2.1 Å", "RbAu(100) is made neutral by a partly filled outer plane, and ends, before relaxing and in 2 cells of its face, in Au, Rb₂ at 2.0 Å", "the potential has no spin, and was given Mg in place of Ni"], "other_endings": ["in the same DFT with RbAu ending in Rb, Au₂ at 2.0 Å, which ranks 0.28 J/m² behind: valence offset +3.39 eV, conduction offset −1.06 eV, dipole −1.25 eV and work of separation 0.29 J/m², with a bare ionisation energy of 1.42 eV for RbAu and Rb–Ni nearest across (its joined cell's furthest atom, of Rb, moved 0.58 Å)"], "bonding": "shortest distance across 2.77 Å (Au–Ni, the film's atom first); contacts within 1.17 times their covalent radii and 0.7 Å of both atoms' shortest: Au–Ni 5.8 per nm² at 2.77–2.87 Å", "magnetism": ["bulk NiO is antiferromagnetic, with 1.6 µB on Ni, which came lowest from 3 collinear starts in VASP's r²SCAN before it was relaxed, by 170 meV for each magnetic atom; longer and non-collinear orders weren't tried, and the real crystal's may differ", "in our DFT code's spheres, which differ from VASP's, its magnetic atoms nearest the interface have 1.5 to 1.6 µB on Ni, against 1.6 µB on Ni at the bare face; inside the slab they have 1.6 µB on Ni", "NiO's cells are counted as magnetic ones, and its slab's moments needn't cancel", "with spins started as in the bulk, the joined cell has 0.0 µB, and its parts 0.0"], "moments_of_the_structures_atoms_bohr_magnetons": [1.56, 0.06, -1.56, -0.06, 1.58, -0.03, -1.58, 0.03, 1.56, -0.0, -1.56, 0.0, 1.57, -0.0, -1.57, 0.0, 1.57, -0.0, -1.57, 0.0, 1.57, 0.0, -1.57, -0.0, 1.56, -0.0, -1.56, 0.0, 1.56, 0.02, -1.57, -0.04, 1.54, -0.05, -1.54, 0.05, 1.56, 0.06, -1.56, -0.06, 1.58, -0.03, -1.58, 0.03, 1.56, -0.0, -1.56, 0.0, 1.57, -0.0, -1.57, 0.0, 1.57, -0.0, -1.57, 0.0, 1.57, 0.0, -1.57, -0.0, 1.56, -0.01, -1.56, 0.01, 1.56, 0.03, -1.56, -0.04, 1.55, -0.06, -1.54, 0.05, 0.0, 0.0, 0.0, 0.0, 0.0, 0.0, 0.0, 0.0, 0.0, 0.0, 0.0, 0.0, 0.0, 0.0, 0.0, 0.0, 0.0, 0.0, 0.0, 0.0, 0.01, 0.0, 0.01, 0.03], "structure": {"cell_A": [[0.0, 5.862, 0.0], [-5.873, 0.0, 0.0], [0.0, 0.0, 56.0]], "symbols": "Ni O Ni O Ni O Ni O Ni O Ni O Ni O Ni O Ni O Ni O Ni O Ni O Ni O Ni O Ni O Ni O Ni O Ni O Ni O Ni O Ni O Ni O Ni O Ni O Ni O Ni O Ni O Ni O Ni O Ni O Ni O Ni O Ni O Ni O Ni O Ni O Au Rb Rb Au Au Rb Rb Au Au Rb Rb Au Au Rb Rb Au Au Rb Rb Au Au Rb Rb Au", "substrate_atoms": 72, "positions_from_the_learned_potential_A": [[-2.94, 5.84, 6.98], [-1.47, 1.44, 6.97], [-2.94, 2.91, 6.98], [-1.47, 4.37, 6.97], [-1.47, 1.44, 9.08], [-2.94, 2.91, 9.1], [-1.47, 4.37, 9.08], [-2.94, 5.84, 9.1], [-2.94, 2.91, 11.18], [-1.47, 4.37, 11.2], [-2.94, 5.84, 11.18], [-1.47, 1.44, 11.2], [-1.47, 4.37, 13.29], [-2.94, 5.84, 13.29], [-1.47, 1.44, 13.29], [-2.94, 2.91, 13.29], [-2.94, 5.84, 15.37], [-1.47, 1.45, 15.37], [-2.94, 2.91, 15.37], [-1.47, 4.38, 15.37], [-1.47, 1.45, 17.44], [-2.94, 2.92, 17.44], [-1.47, 4.38, 17.44], [-2.94, 5.85, 17.44], [-2.93, 2.92, 19.55], [-1.47, 4.38, 19.53], [-2.93, 5.85, 19.55], [-1.47, 1.45, 19.53], [-1.47, 4.39, 21.66], [-2.93, 5.85, 21.64], [-1.47, 1.44, 21.66], [-2.92, 2.92, 21.63], [-2.95, 5.85, 23.83], [-1.46, 1.45, 23.79], [-2.93, 2.91, 23.73], [-1.46, 4.38, 23.79], [-0.0, 5.84, 6.98], [-4.41, 1.44, 6.97], [-0.0, 2.91, 6.98], [-4.41, 4.37, 6.97], [-4.41, 1.44, 9.08], [-0.0, 2.91, 9.1], [-4.41, 4.37, 9.08], [-0.0, 5.84, 9.1], [-0.0, 2.91, 11.18], [-4.41, 4.37, 11.2], [-0.0, 5.84, 11.18], [-4.41, 1.44, 11.2], [-4.4, 4.37, 13.29], [-5.87, 5.84, 13.29], [-4.4, 1.44, 13.29], [-5.87, 2.91, 13.29], [-5.87, 5.84, 15.37], [-4.4, 1.45, 15.37], [-5.87, 2.91, 15.37], [-4.4, 4.38, 15.37], [-4.4, 1.45, 17.44], [-5.87, 2.92, 17.44], [-4.4, 4.38, 17.44], [-5.87, 5.85, 17.44], [-0.0, 2.92, 19.55], [-4.4, 4.38, 19.53], [-5.87, 5.85, 19.55], [-4.4, 1.45, 19.53], [-4.4, 4.39, 21.65], [-0.0, 5.84, 21.64], [-4.4, 1.45, 21.64], [-0.01, 2.92, 21.63], [-5.85, 5.85, 23.81], [-4.4, 1.48, 23.69], [-5.87, 2.91, 23.73], [-4.4, 4.36, 23.73], [-1.38, 3.31, 49.03], [-4.31, 3.3, 47.5], [-1.38, 0.38, 47.5], [-1.38, 3.31, 45.47], [-4.31, 0.38, 45.56], [-4.31, 3.31, 43.59], [-1.38, 0.38, 43.59], [-1.38, 3.31, 41.62], [-4.31, 0.38, 41.62], [-4.31, 3.31, 39.65], [-1.38, 0.38, 39.65], [-1.38, 3.31, 37.67], [-4.31, 0.38, 37.67], [-4.31, 3.31, 35.7], [-1.38, 0.38, 35.7], [-1.38, 3.31, 33.73], [-4.31, 0.38, 33.73], [-4.31, 3.31, 31.75], [-1.38, 0.38, 31.75], [-1.38, 3.3, 29.73], [-4.32, 0.36, 29.75], [-4.32, 3.28, 27.96], [-1.38, 0.36, 27.88], [-4.32, 0.31, 26.46]], "relaxed_positions_A": [[-2.94, 5.84, 6.98], [-1.47, 1.44, 6.97], [-2.94, 2.91, 6.98], [-1.47, 4.37, 6.97], [-1.47, 1.44, 9.08], [-2.94, 2.91, 9.1], [-1.47, 4.37, 9.08], [-2.94, 5.84, 9.1], [-2.94, 2.91, 11.18], [-1.47, 4.37, 11.2], [-2.94, 5.84, 11.18], [-1.47, 1.44, 11.2], [-1.47, 4.37, 13.29], [-2.94, 5.84, 13.29], [-1.47, 1.44, 13.29], [-2.94, 2.91, 13.29], [-2.94, 5.84, 15.37], [-1.47, 1.45, 15.37], [-2.94, 2.91, 15.37], [-1.47, 4.38, 15.37], [-1.47, 1.45, 17.44], [-2.94, 2.92, 17.44], [-1.47, 4.38, 17.44], [-2.94, 5.85, 17.44], [-2.93, 2.92, 19.53], [-1.47, 4.39, 19.53], [-2.93, 5.85, 19.53], [-1.47, 1.45, 19.53], [-1.47, 4.4, 21.64], [-2.93, 5.85, 21.63], [-1.47, 1.45, 21.63], [-2.92, 2.93, 21.6], [-2.96, 5.88, 23.73], [-1.46, 1.47, 23.71], [-2.93, 2.94, 23.65], [-1.47, 4.4, 23.72], [-0.0, 5.84, 6.98], [-4.41, 1.44, 6.97], [-0.0, 2.91, 6.98], [-4.41, 4.37, 6.97], [-4.41, 1.44, 9.08], [-0.0, 2.91, 9.1], [-4.41, 4.37, 9.08], [-0.0, 5.84, 9.1], [-0.0, 2.91, 11.18], [-4.41, 4.37, 11.2], [-0.0, 5.84, 11.18], [-4.41, 1.44, 11.2], [-4.4, 4.37, 13.29], [-5.87, 5.84, 13.29], [-4.4, 1.44, 13.29], [-5.87, 2.91, 13.29], [-5.87, 5.84, 15.37], [-4.4, 1.45, 15.37], [-5.87, 2.91, 15.37], [-4.4, 4.38, 15.37], [-4.4, 1.45, 17.44], [-5.87, 2.92, 17.44], [-4.4, 4.38, 17.44], [-5.87, 5.85, 17.44], [-0.0, 2.92, 19.53], [-4.4, 4.39, 19.52], [-5.87, 5.85, 19.53], [-4.4, 1.45, 19.52], [-4.4, 4.39, 21.61], [-0.01, 5.85, 21.63], [-4.4, 1.46, 21.59], [-0.01, 2.93, 21.6], [-5.85, 5.88, 23.72], [-4.41, 1.51, 23.6], [-5.88, 2.94, 23.65], [-4.4, 4.37, 23.64], [-1.39, 3.29, 48.93], [-4.32, 3.28, 47.39], [-1.38, 0.35, 47.39], [-1.39, 3.29, 45.37], [-4.32, 0.35, 45.46], [-4.32, 3.29, 43.49], [-1.38, 0.35, 43.49], [-1.38, 3.29, 41.51], [-4.32, 0.35, 41.51], [-4.32, 3.29, 39.54], [-1.38, 0.35, 39.54], [-1.38, 3.29, 37.57], [-4.32, 0.35, 37.57], [-4.32, 3.29, 35.59], [-1.38, 0.35, 35.59], [-1.38, 3.29, 33.62], [-4.32, 0.35, 33.62], [-4.32, 3.29, 31.64], [-1.38, 0.35, 31.64], [-1.38, 3.28, 29.66], [-4.32, 0.34, 29.65], [-4.32, 3.24, 27.71], [-1.38, 0.34, 27.64], [-4.31, 0.26, 26.13]], "largest_force_eV_per_A": 0.065}, "notes_on_the_results": {"warnings": ["RbAu's bare levels, and so the dipole, are those of its partly filled plane, and may be far from a real surface's. So may the line-up, where the crystals hardly bond."]}, "run_times": ["structure search with the learned potential PET-MAD and D3 (96 atoms): 172 s on 16 vCPUs (AMD EPYC).", "r²SCAN+rVV10 potentials and edges of a bulk crystal in our DFT code, 2 runs (2 to 4 atoms): 3 to 7 s each on 16 vCPUs (AMD EPYC).", "HSE06 band edges of a bulk crystal in our DFT code, 2 runs (2 to 4 atoms): 4 to 9 s each on 16 vCPUs (AMD EPYC).", "r²SCAN+rVV10 relaxation of a slab in our DFT code, 5 runs (24 to 96 atoms): 48 to 3,650 s each on 16 vCPUs (AMD EPYC, Intel Xeon).", "r²SCAN+rVV10 single point of a slab in our DFT code, 5 runs (24 to 96 atoms): 24 to 433 s each on 16 vCPUs (AMD EPYC, Intel Xeon)."]}